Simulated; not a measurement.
{"film": "amorphous In–Ga–Zn oxide (In:Ga:Zn = 3:1:1)", "defect": "one H in an oxygen vacancy", "series": "Single H atoms in oxygen vacancies in amorphous In–Ga–Zn oxide (In:Ga:Zn = 3:1:1), from site to site", "method": "Plane-wave PAW DFT in our DFT code, at the one k-point (¼, ¼, ¼) and at the film's own fixed lattice. r²SCAN found the structures, with the middle of a smooth cutoff at 330 eV in the searches and then at 540 eV. HSE06, DD-PBE0 and HISS are single points at those structures, at 510 eV. DD-PBE0 has 1/ε∞ = 0.26 of exact exchange, by the film's calculated ε∞, and HISS is a double range-separated hybrid. An even number of electrons was relaxed without spin, and then tested for a lower magnetic state in r²SCAN, but in the hybrids only at saddles with a narrow gap. \"HSE06, relaxed\" is no single point, but has each structure converged again in HSE06. At each charge DFT relaxed starting structures about the site, and for a full shell that stayed there a learned potential proposed more. The lowest form at the site was taken, which needn't be the lowest in the cell. Where hops were searched, it then settled, step by step, into any lower minimum that it reaches with its electrons kept, either over less than 0.2 eV or, if that minimum is no hop away, by a way no higher than its lowest hop. Values are for the settled form unless they say otherwise. Only forms with the H on metal were searched, and a hydroxyl beside trapped electrons may lie lower. Further electrons count as the defect's if a metal within 4.2 Å of the H has a good share of them, so their trap may be a new bond beside it. Some starts at −1 moved metals or an O by 1 to 3 Å to make room for one, and how fast such a form arises is unknown. The learned potential followed up only the first round of those starts, and only where that gave a new or lower form. A hop moves an O or H by over 1.5 Å to another site, or changes what an H is bonded to. It keeps any trapped electrons at every minimum and saddle on its way, and in r²SCAN has a barrier back of at least 0.15 eV. Its barrier is r²SCAN's highest saddle over the start, with no zero-point energy or correction for images. Where it has several, those within 0.1 eV of that one were tested too, and some lower ones, as where its prefactor is large. Its rate adds the waiting time over any of them that lengthens the wait by a quarter or more in some method. An untested one may still be the slowest. A rate is along that one way, and counts no time in any minimum but the start. A hop's end may fall further. A single hop may be undone, so these aren't the activation energies of diffusion. Climbing-image nudged elastic bands (NEBs) ran towards the likeliest neighbouring minima. A saddle was sought at each hump, and any that converged was relaxed down both sides, until saddles, or NEBs with no hump, joined the two ends, or a few rounds had run. The lowest hops found are given, with each sort of end in turn. Rates are from harmonic transition-state theory with quantum modes and no thermal expansion, times Skodje and Truhlar's tunnelling factor for a parabolic barrier. A prefactor is one saddle's rate divided by exp(−barrier/kT), so it includes the zero-point energy, which the barrier leaves out. Every method's rate has r²SCAN's prefactor, in which any other mode within 15 cm⁻¹ of zero counts as 15. The modes are the whole cell's, at the lower cutoff. Structures and charges are r²SCAN's. In, Ga and Zn count as bonded to O within 2.65, 2.35 and 2.5 Å, and to H within 2.45, 2.2 and 2.25. A bond to O is broken or made if it passes that by 0.15 Å on both sides. Coordinates are in Å from the O, the vacant site, the H or the middle of two H.", "film's_making": "The film is modelled by 8 cubic, periodic and stoichiometric cells of 168 atoms, with no surface and no hydrogen of their own. A learned potential cooled each from a melt, at 10 K/ps from 1,900 to 700 K, at no pressure. r²SCAN relaxed the cells to zero pressure, though a cube keeps a shear stress of about 1 GPa, and aged them: it put a vacancy (neutral, and +2) or a proton at each O, or a hydride beside each metal atom, relaxed, undid that and relaxed again, and kept any form that was over 0.04 eV lower with no O–O or metal–metal bond. A wider search can still find lower ones. A sputtered or ALD film isn't made so, and its structure may differ.", "known_errors": "At 34 sites r²SCAN's search was repeated with twice the effort and another seed. Of their 50 lowest barriers, 37 stayed within 0.05 eV. The rest moved by a median of 24%, and three several-fold, mostly as the defect began in another form. At the full cutoff and with opposite finite differences, 12 hops' r²SCAN prefactors moved by 0.08 of a decade (root mean square; 20%), but the harmonic approximation itself wasn't tested. Converged again in cells eight times as large, in r²SCAN at the lower cutoff, 61 barriers moved by 0.10 eV (root mean square; 12% of their mean), and most where the defect rearranges the film widely. Nine more had saddles whose filled level lay over r²SCAN's conduction edge or within 0.3 eV of it, and at least four of those ionised. Even with their electrons kept at the defect, the nine fell by 25% on average (17% in HSE06 at those structures), and two by over 75%. At the same structures, 31 r²SCAN barriers differed in VASP by 0.05 eV (root mean square; 6%). Against the RPA at the same structures, 36 barriers of defects with H were on average 12% lower in r²SCAN, and 7 to 8% in HSE06 and DD-PBE0, while HISS's scattered by 12%. For 24 of bare vacancies, the root mean square difference was 5% in HSE06 and DD-PBE0, 10% in r²SCAN and 14% in HISS.", "lab_check": "We found no measured barrier or rate that is known to be this defect's, so these values are unchecked. Models of films' anneals and transistors' drift that were built on like calculations have missed their tests against measurements.", "cell": {"atoms": "In42 Ga14 Zn14 O98", "side_Å": 12.91, "film's_density_g/cm³": 6.27}, "site": "cell 2, site 106 (In3), an O that was chosen at random, apart from its cell's others", "charges": [{"charge": "+1", "start": {"vacant_O_site_in_the_perfect_film": {"its_metals_(and_how_many_O_each_has)": "In at 2.03 Å (6 O), In at 2.06 Å (6 O), In at 2.09 Å (6 O)", "Bader_charge_e": -1.3, "electron's_potential_energy_over_the_mean_at_O_eV": 0.72}, "hydrogen_is": "H on metal", "hydrogen": [{"nearest_O_Å": 2.728, "its_metals": "In at 1.91 Å (5 O), In at 1.98 Å (5 O), In at 2.38 Å (5 O)", "Bader_charge_e": -0.49}]}, "search": "36 relaxations at neighbouring places, 30 NEBs and 42 saddles", "hops": [{"hop": "from H on metal to a hydroxyl", "saddles_on_the_way": 1, "H_moves_Å": [2.34], "film's_change": {"furthest_move": "O by 0.44 Å", "bonds_broken": "1 Ga–O and 1 Zn–O"}, "saddle": {"its_unstable_mode_moves_most": "H", "hydrogen": [{"nearest_O_Å": 1.441, "next_O_Å": 2.4, "between_those_O_Å": 3.16, "nearest_O's_metals": "Zn at 2.03 Å (4 O), In at 2.19 Å (6 O), In at 2.20 Å (5 O)", "its_metals": "In at 1.98 Å (5 O), In at 2.02 Å (5 O)", "Bader_charge_e": -0.09}], "atoms_within_3.5_Å_of_the_moving_H_xyz": "H 0.00 0.00 0.00; O -0.09 -0.35 1.39; In 1.86 -0.55 0.39; In -0.60 -0.46 -1.87; O -2.14 0.78 -0.73; Zn -0.84 -2.13 0.77; O -1.00 -2.54 -1.10; O 2.22 1.53 1.34; O 0.17 3.05 -0.25; O -0.85 1.45 -2.78; Ga -3.23 -0.25 0.37; In -0.91 0.88 3.02; In 1.00 2.47 -2.01; O 2.29 -2.43 -0.55; O -2.47 1.48 1.80; O -2.66 -1.77 1.29; In -1.74 2.93 0.57", "imaginary_wavenumber_cm⁻¹": 1345}, "end": {"hydrogen_is": "a hydroxyl", "hydrogen": [{"nearest_O_Å": 0.981, "next_O_Å": 1.94, "between_those_O_Å": 2.89, "nearest_O's_metals": "Zn at 2.18 Å (4 O), In at 2.24 Å (6 O), In at 2.32 Å (5 O)", "Bader_charge_e": 0.58}], "trapped_electrons": {"of_the_highest_filled_level": "In with 5 O has 18% (and gains 0.57 e), In with 5 O has 16% (and gains 0.51 e)", "closest_of_those_metals": "In–In at 2.92 Å, against 3.55 in the perfect film"}}, "end_over_the_start_eV": {"r²SCAN": -0.11, "HSE06": -0.2, "DD-PBE0": -0.18, "HISS": -0.03, "HSE06, relaxed": -0.2}, "barrier_eV": {"r²SCAN": 1.37, "HSE06": 1.41, "DD-PBE0": 1.43, "HISS": 1.67, "HSE06, relaxed": 1.41}, "barrier's_range_across_methods": {"eV": 0.3, "percent_of_their_mean": 20}, "zero-point_change_eV": -0.08, "rates": {"100 °C": {"prefactor_THz": 3200.0, "log10_of_the_rate_per_second": {"r²SCAN": -3.0, "HSE06": -3.5, "DD-PBE0": -3.8, "HISS": -7.0, "HSE06, relaxed": -3.5}, "range_in_decades": 4.0, "H's_rate_over_D's": 4.2}, "250 °C": {"prefactor_THz": 910.0, "log10_of_the_rate_per_second": {"r²SCAN": 1.7, "HSE06": 1.4, "DD-PBE0": 1.2, "HISS": -1.1, "HSE06, relaxed": 1.4}, "range_in_decades": 2.8, "H's_rate_over_D's": 2.2}, "400 °C": {"prefactor_THz": 600.0, "log10_of_the_rate_per_second": {"r²SCAN": 4.5, "HSE06": 4.2, "DD-PBE0": 4.1, "HISS": 2.3, "HSE06, relaxed": 4.3}, "range_in_decades": 2.2, "H's_rate_over_D's": 1.8}}}, {"hop": "from H on metal to a hydroxyl", "saddles_on_the_way": 1, "H_moves_Å": [2.32], "film's_change": {"furthest_move": "O by 0.55 Å", "move_over_0.5_Å": "1 O", "bonds_broken": "1 Ga–O"}, "saddle": {"its_unstable_mode_moves_most": "H", "hydrogen": [{"nearest_O_Å": 1.419, "next_O_Å": 2.38, "between_those_O_Å": 2.66, "nearest_O's_metals": "In at 2.05 Å (5 O), In at 2.14 Å (6 O), In at 2.19 Å (5 O)", "its_metals": "In at 2.14 Å (5 O), In at 2.24 Å (5 O), In at 2.34 Å (5 O)", "Bader_charge_e": -0.06}], "atoms_within_3.5_Å_of_the_moving_H_xyz": "H 0.00 0.00 0.00; O 0.55 0.73 -1.09; In -2.00 -0.76 -0.09; In 0.29 -0.75 2.09; In -0.38 2.30 -0.16; O -0.75 -1.51 -1.67; In 2.56 0.65 -0.38; O -2.27 1.19 -0.93; O 2.30 -0.37 1.45; O 1.71 2.48 0.67; O 0.89 -2.70 1.24; O 2.27 -1.13 -1.87; In 0.77 -2.82 -1.24; In 0.98 0.04 -3.12; O -1.25 2.78 1.62", "imaginary_wavenumber_cm⁻¹": 1375}, "end": {"hydrogen_is": "a hydroxyl", "hydrogen": [{"nearest_O_Å": 1.011, "next_O_Å": 1.57, "between_those_O_Å": 2.57, "nearest_O's_metals": "In at 2.13 Å (5 O), In at 2.22 Å (5 O), In at 2.23 Å (6 O)", "Bader_charge_e": 0.62}], "trapped_electrons": {"of_the_highest_filled_level": "In with 5 O has 18% (and gains 0.58 e), In with 5 O has 15% (and gains 0.50 e)", "closest_of_those_metals": "In–In at 2.90 Å, against 3.55 in the perfect film"}}, "end_over_the_start_eV": {"r²SCAN": -0.04, "HSE06": -0.14, "DD-PBE0": -0.13, "HISS": 0.03, "HSE06, relaxed": -0.16}, "barrier_eV": {"r²SCAN": 1.38, "HSE06": 1.42, "DD-PBE0": 1.44, "HISS": 1.67, "HSE06, relaxed": 1.43}, "barrier's_range_across_methods": {"eV": 0.29, "percent_of_their_mean": 20}, "zero-point_change_eV": -0.07, "rates": {"100 °C": {"prefactor_THz": 1800.0, "log10_of_the_rate_per_second": {"r²SCAN": -3.4, "HSE06": -3.9, "DD-PBE0": -4.2, "HISS": -7.3, "HSE06, relaxed": -4.0}, "range_in_decades": 4.0, "H's_rate_over_D's": 4.6}, "250 °C": {"prefactor_THz": 490.0, "log10_of_the_rate_per_second": {"r²SCAN": 1.4, "HSE06": 1.0, "DD-PBE0": 0.8, "HISS": -1.4, "HSE06, relaxed": 1.0}, "range_in_decades": 2.8, "H's_rate_over_D's": 2.2}, "400 °C": {"prefactor_THz": 330.0, "log10_of_the_rate_per_second": {"r²SCAN": 4.2, "HSE06": 3.9, "DD-PBE0": 3.7, "HISS": 2.0, "HSE06, relaxed": 3.8}, "range_in_decades": 2.2, "H's_rate_over_D's": 1.8}}}, {"hop": "from H on metal to a hydroxyl", "saddles_on_the_way": 1, "H_moves_Å": [1.99], "film's_change": {"furthest_move": "O by 0.57 Å", "move_over_0.5_Å": "2 O", "bonds_broken": "1 In–O", "bonds_made": "2 In–O"}, "saddle": {"its_unstable_mode_moves_most": "H", "hydrogen": [{"nearest_O_Å": 1.377, "next_O_Å": 2.62, "between_those_O_Å": 2.98, "nearest_O's_metals": "Ga at 1.90 Å (4 O), In at 2.10 Å (5 O), In at 2.17 Å (5 O)", "its_metals": "In at 2.12 Å (5 O), In at 2.30 Å (5 O), In at 2.39 Å (5 O)", "Bader_charge_e": 0.0}], "atoms_within_3.5_Å_of_the_moving_H_xyz": "H 0.00 0.00 0.00; O -0.20 1.35 0.20; In 1.28 -1.52 0.74; In -0.99 -1.45 -1.48; In 0.69 1.53 -1.70; O -2.56 -0.34 -0.46; O 1.87 0.48 1.81; O -0.47 -1.62 2.09; Ga 0.91 1.97 1.61; O -1.17 0.47 -2.40; In -2.06 2.00 1.08; O 2.72 1.74 -0.69; O 3.25 -1.14 -0.05", "imaginary_wavenumber_cm⁻¹": 1372}, "end": {"hydrogen_is": "a hydroxyl", "hydrogen": [{"nearest_O_Å": 0.986, "next_O_Å": 2.08, "between_those_O_Å": 2.88, "nearest_O's_metals": "Ga at 1.94 Å (4 O), In at 2.20 Å (5 O), In at 2.29 Å (6 O)", "Bader_charge_e": 0.6}], "trapped_electrons": {"of_the_highest_filled_level": "In with 5 O has 16% (and gains 0.57 e), In with 5 O has 14% (and gains 0.45 e)", "closest_of_those_metals": "In–In at 3.02 Å, against 3.55 in the perfect film"}}, "end_over_the_start_eV": {"r²SCAN": 0.71, "HSE06": 0.72, "DD-PBE0": 0.75, "HISS": 1.03, "HSE06, relaxed": 0.68}, "barrier_eV": {"r²SCAN": 1.42, "HSE06": 1.47, "DD-PBE0": 1.5, "HISS": 1.74, "HSE06, relaxed": 1.47}, "barrier's_range_across_methods": {"eV": 0.31, "percent_of_their_mean": 20}, "zero-point_change_eV": -0.07, "rates": {"100 °C": {"prefactor_THz": 520.0, "log10_of_the_rate_per_second": {"r²SCAN": -4.5, "HSE06": -5.2, "DD-PBE0": -5.5, "HISS": -8.7, "HSE06, relaxed": -5.2}, "range_in_decades": 4.2, "H's_rate_over_D's": 4.6}, "250 °C": {"prefactor_THz": 140.0, "log10_of_the_rate_per_second": {"r²SCAN": 0.4, "HSE06": 0.0, "DD-PBE0": -0.3, "HISS": -2.6, "HSE06, relaxed": 0.0}, "range_in_decades": 3.0, "H's_rate_over_D's": 2.2}, "400 °C": {"prefactor_THz": 93.0, "log10_of_the_rate_per_second": {"r²SCAN": 3.3, "HSE06": 2.9, "DD-PBE0": 2.8, "HISS": 1.0, "HSE06, relaxed": 2.9}, "range_in_decades": 2.3, "H's_rate_over_D's": 1.8}}}]}], "note_on_the_runs": "A run of rough relaxations has up to four, with the time of all and the steps of the longest.", "run_times": ["rough r²SCAN relaxations of a search, in our DFT code, 9 runs (168 atoms): 334 to 682 s each on 8 vCPUs (AMD EPYC).", "rough r²SCAN bands, with their saddles and descents, in our DFT code, 30 runs (168 atoms): 151 to 2,414 s each on 8 vCPUs (AMD EPYC).", "r²SCAN saddle search and single point, in our DFT code, 3 runs (168 atoms): 315 to 326 s each on 8 vCPUs (AMD EPYC).", "single points in HSE06, DD-PBE0, HISS, with the search for lower states, in our DFT code, 6 runs (168 atoms): 39 to 59 s each on one H200.", "HSE06 saddle search and single point, in our DFT code, 3 runs (168 atoms): 36 to 37 s each on one H200.", "r²SCAN relaxation and single point, in our DFT code, 3 runs (168 atoms): 312 to 330 s each on 8 vCPUs (AMD EPYC).", "HSE06 relaxation and single point, in our DFT code, 3 runs (168 atoms): 26 to 28 s each on one H200.", "the whole cell's rough r²SCAN force constants, by finite differences, in our DFT code, 4 runs (168 atoms): 176 to 219 s each on one H200."]}